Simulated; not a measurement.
{"series": "Local modes of B_Al–H_i in wurtzite AlN, by charge", "what_changes": "the charge", "about": "These values are gathered from the members' own records, and the series may have further members that aren't given here. A pair of members is compared in the methods that have both. The methods disagree on it if two put it in opposite orders, each by more than any stated margin, and it's otherwise too close to tell if one is within that margin. Signs are counted likewise. A percentage is null where the mean size is within the margin. Agreement between methods doesn't show that they're right.", "quantities": [{"quantity": "the harmonic wavenumber of the highest local vibrational mode of the defect's light atoms and their neighbours, in cm⁻¹", "methods_and_checks": ["Plane-wave PAW DFT in VASP, by finite displacements, in cells of 64 to 224 sites. Each method relaxes the defect itself, on one fixed lattice. A mode counts as local only outside the host's phonon bands, so a defect with none may still vibrate faster than one whose mode lies in a gap between them. Another method's value is for the mode that is highest in r²SCAN, though it may not be that method's own highest. It's r²SCAN's value times their ratio, which may be from a smaller cell or fewer k-points. A small v is a vacancy. For modes of H, r²SCAN passed a check against 43 measured lines, mostly stretches, in Si, Ge, III–V and II–VI compounds and oxides. Taking the anharmonic fundamental where one is given, it was 3.3% off on average and 12% at worst, and its changes between defects in one host were 15% off, with the right sign in all 61 that were over 3%. Ten of those stretches have only a harmonic value, which was 5% too high on average. With the same anharmonic shifts, HSE06 was about 4% off (mostly too high), PBEsol 6% (mostly too low) and RPBE 3%."], "members": [{"member": "-1", "note": "In r²SCAN it lies 170% above the host's phonon bands. The light atom with the largest share is H (95%), which is nearest to B at 1.22 Å and Al at 1.83 Å.", "r²SCAN": 2423.0, "HSE06": 2439.0, "PBEsol": 2313.0, "RPBE": 2354.0}, {"member": "+1", "note": "In r²SCAN it lies 293% above the host's phonon bands. The light atom with the largest share is H (94%), which is nearest to N at 1.01 Å.", "r²SCAN": 3528.0, "HSE06": 3602.0, "PBEsol": 3405.0, "RPBE": 3462.0}], "agreement": {"margin": 10.0, "all methods": {"on_each_member's_sign": {"agree": 2, "disagree": 0}, "on_each_pair's_order": {"agree": 1, "disagree": 0}}, "HSE06 against r²SCAN": {"on_each_member's_sign": {"agree": 2, "disagree": 0}, "on_each_pair's_order": {"agree": 1, "disagree": 0}, "mean_difference": 45.0, "mean_absolute_difference_as_percent_of_the_mean_size": 1.5, "mean_absolute_difference_in_changes_between_members_as_percent_of_their_mean_size": 5.2}, "PBEsol against r²SCAN": {"on_each_member's_sign": {"agree": 2, "disagree": 0}, "on_each_pair's_order": {"agree": 1, "disagree": 0}, "mean_difference": -116.0, "mean_absolute_difference_as_percent_of_the_mean_size": 3.9, "mean_absolute_difference_in_changes_between_members_as_percent_of_their_mean_size": 1.2}, "RPBE against r²SCAN": {"on_each_member's_sign": {"agree": 2, "disagree": 0}, "on_each_pair's_order": {"agree": 1, "disagree": 0}, "mean_difference": -67.5, "mean_absolute_difference_as_percent_of_the_mean_size": 2.3, "mean_absolute_difference_in_changes_between_members_as_percent_of_their_mean_size": 0.3}}}]}